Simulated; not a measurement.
{"series": "Paramagnetic pairs with S on a site of N in wurtzite AlN, at the charge +1", "what_changes": "its partner (a small v is a vacancy)", "about": "These values are gathered from the members' own records, and the series may have further members that aren't given here. A pair of members is compared in the methods that have both. The methods disagree on it if two put it in opposite orders, each by more than any stated margin, and it's otherwise too close to tell if one is within that margin. Signs are counted likewise. A percentage is null where the mean size is within the margin. Agreement between methods doesn't show that they're right.", "quantities": [{"quantity": "the principal hyperfine coupling of ²⁷Al, for the shell and along the axis where it's largest in HSE06, in MHz", "methods_and_checks": ["These are calculated by DFT in VASP, in HSE06, a dielectric-dependent PBE0, r²SCAN and PBEsol, all at HSE06's static structure, with no spin–orbit coupling. Even in the hybrids, a small isotropic part can be off by tens of per cent or more for that reason, as each record's tests on radicals show. Each cell has one k-point. For the same spin density a coupling goes as 1/S. Against measured couplings, HSE06's median error in size was 7% for nuclei other than transition-metal guests' own, which passed our check, and 39% for those, which missed it: d³ and d⁵ ions were too small, and the d⁷ and d⁸ ions of Co, Ni and Cu too large."], "members": [{"member": "Be_Al, S = 1/2", "HSE06": -28.8, "DD-PBE0": -28.6, "r²SCAN": -28.1, "PBEsol": -21.3}, {"member": "C_N, S = 1/2", "HSE06": 76.9, "DD-PBE0": 77.0, "r²SCAN": 73.4, "PBEsol": 64.7}, {"member": "Ca_Al, S = 1/2", "HSE06": -29.2, "DD-PBE0": -29.0, "r²SCAN": -26.3, "PBEsol": -18.6}, {"member": "Ge_Al, S = 1/2", "note": "never the lowest charge", "HSE06": 38.4, "DD-PBE0": 38.6, "r²SCAN": 39.8}, {"member": "Hf_Al, S = 1/2", "HSE06": 49.8, "DD-PBE0": 50.2, "r²SCAN": 56.1, "PBEsol": 52.9}, {"member": "Li_Al, S = 1", "HSE06": -14.5, "DD-PBE0": -14.4, "r²SCAN": -14.3, "PBEsol": -11.1}, {"member": "Mg_Al, S = 1/2", "HSE06": -28.7, "DD-PBE0": -28.5, "r²SCAN": -26.8, "PBEsol": -18.3}, {"member": "O_N, S = 1/2", "note": "never the lowest charge", "HSE06": 473.0, "DD-PBE0": 473.0, "r²SCAN": 467.0, "PBEsol": 442.0}, {"member": "Si_Al, S = 1/2", "note": "In PBEsol this coupling differs between the one k-point and a mesh by 17% of the larger.", "HSE06": 59.6, "DD-PBE0": 59.9, "r²SCAN": 62.3, "PBEsol": 70.5}, {"member": "Ti_Al, S = 1/2", "note": "the PAW file's error in its metal's a is large", "HSE06": 13.2, "DD-PBE0": 13.5, "r²SCAN": 14.0, "PBEsol": 18.9}, {"member": "Zn_Al, S = 1/2", "HSE06": -26.3, "DD-PBE0": -26.0, "r²SCAN": -21.8, "PBEsol": -14.9}, {"member": "Zr_Al, S = 1/2", "note": "a small coupling of Zr is rough; the PAW file's error in its metal's a is large", "HSE06": 37.0, "DD-PBE0": 37.3, "r²SCAN": 42.1, "PBEsol": 41.4}, {"member": "v_Al, S = 3/2", "note": "another state is close", "HSE06": -10.2, "DD-PBE0": -10.1, "r²SCAN": -10.5, "PBEsol": -8.89}, {"member": "v_N, S = 1/2", "HSE06": 331.0, "DD-PBE0": 332.0, "r²SCAN": 337.0, "PBEsol": 322.0}]}, {"quantity": "the principal hyperfine coupling of ¹⁴N, for the shell and along the axis where it's largest in HSE06, in MHz", "methods_and_checks": ["These are calculated by DFT in VASP, in HSE06, a dielectric-dependent PBE0, r²SCAN and PBEsol, all at HSE06's static structure, with no spin–orbit coupling. Even in the hybrids, a small isotropic part can be off by tens of per cent or more for that reason, as each record's tests on radicals show. Each cell has one k-point. For the same spin density a coupling goes as 1/S. Against measured couplings, HSE06's median error in size was 7% for nuclei other than transition-metal guests' own, which passed our check, and 39% for those, which missed it: d³ and d⁵ ions were too small, and the d⁷ and d⁸ ions of Co, Ni and Cu too large."], "members": [{"member": "Be_Al, S = 1/2", "HSE06": 92.1, "DD-PBE0": 91.4, "r²SCAN": 110.0, "PBEsol": 68.1}, {"member": "C_N, S = 1/2", "HSE06": 9.86, "DD-PBE0": 9.79, "r²SCAN": 11.1, "PBEsol": 9.07}, {"member": "Ca_Al, S = 1/2", "HSE06": 95.6, "DD-PBE0": 94.8, "r²SCAN": 106.0, "PBEsol": 64.1}, {"member": "Ge_Al, S = 1/2", "note": "never the lowest charge", "HSE06": 60.2, "DD-PBE0": 60.3, "r²SCAN": 64.6, "PBEsol": 59.2}, {"member": "Hf_Al, S = 1/2", "HSE06": -3.46, "DD-PBE0": -3.44, "r²SCAN": -0.86, "PBEsol": -3.33}, {"member": "Li_Al, S = 1", "HSE06": 46.8, "DD-PBE0": 46.4, "r²SCAN": 55.6, "PBEsol": 33.9}, {"member": "Mg_Al, S = 1/2", "HSE06": 84.1, "DD-PBE0": 83.3, "r²SCAN": 94.5, "PBEsol": 52.8}, {"member": "O_N, S = 1/2", "note": "never the lowest charge", "HSE06": 34.8, "DD-PBE0": 34.8, "r²SCAN": 37.3, "PBEsol": 33.7}, {"member": "Si_Al, S = 1/2", "HSE06": 42.6, "DD-PBE0": 42.5, "r²SCAN": 45.1, "PBEsol": 40.6}, {"member": "Ti_Al, S = 1/2", "note": "the PAW file's error in its metal's a is large", "HSE06": -3.82, "DD-PBE0": -3.8, "r²SCAN": -2.39, "PBEsol": -3.96}, {"member": "Zn_Al, S = 1/2", "HSE06": 73.8, "DD-PBE0": 72.9, "r²SCAN": 77.2, "PBEsol": 43.4}, {"member": "Zr_Al, S = 1/2", "note": "a small coupling of Zr is rough; the PAW file's error in its metal's a is large", "HSE06": 3.66, "DD-PBE0": 3.66, "r²SCAN": 6.03, "PBEsol": 3.37}, {"member": "v_Al, S = 3/2", "note": "another state is close", "HSE06": 34.5, "DD-PBE0": 34.3, "r²SCAN": 41.6, "PBEsol": 28.5}, {"member": "v_N, S = 1/2", "HSE06": 23.6, "DD-PBE0": 23.6, "r²SCAN": 25.7, "PBEsol": 22.6}], "agreement": {"margin": 1.0, "all methods": {"on_each_member's_sign": {"agree": 13, "disagree": 0, "too_close_to_tell": 1}, "on_each_pair's_order": {"agree": 84, "disagree": 5, "too_close_to_tell": 2}}, "DD-PBE0 against HSE06": {"on_each_member's_sign": {"agree": 14, "disagree": 0}, "on_each_pair's_order": {"agree": 89, "disagree": 0, "too_close_to_tell": 2}, "mean_difference": -0.274, "mean_absolute_difference_as_percent_of_the_mean_size": 0.7, "mean_absolute_difference_in_changes_between_members_as_percent_of_their_mean_size": 1.0}, "r²SCAN against HSE06": {"on_each_member's_sign": {"agree": 13, "disagree": 0, "too_close_to_tell": 1}, "on_each_pair's_order": {"agree": 88, "disagree": 1, "too_close_to_tell": 2}, "mean_difference": 5.51, "mean_absolute_difference_as_percent_of_the_mean_size": 12.7, "mean_absolute_difference_in_changes_between_members_as_percent_of_their_mean_size": 12.4}, "PBEsol against HSE06": {"on_each_member's_sign": {"agree": 14, "disagree": 0}, "on_each_pair's_order": {"agree": 84, "disagree": 4, "too_close_to_tell": 3}, "mean_difference": -10.2, "mean_absolute_difference_as_percent_of_the_mean_size": 23.4, "mean_absolute_difference_in_changes_between_members_as_percent_of_their_mean_size": 33.7}}}]}